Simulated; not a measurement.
{"material": "P4/nmm PaAs₂(001) on P-4m2 Ga₂AsP(001) [zincblende (100)]", "family": "metals on semiconductors and insulators", "design": {"substrate": "Ga2AsP", "film": "PaAs2", "fit": 1}, "method": "One abrupt interface between two stoichiometric slabs in vacuum, at 0 K, with the film strained to the substrate. Indices are on the axes of each space group's standard setting. Each crystal was relaxed beforehand in r²SCAN+rVV10 in VASP. The learned potential PET-MAD ranked its faces and endings, and with D3 chose the arrangement, and but for magnetic metals and some other magnets set the film's thinning and inner displacements and each slab's far face, which DFT holds as they are. r²SCAN+rVV10 in our DFT code (PAW, 480 eV, dipole correction) relaxed up to 6 Å on each side of the interface, and the same atoms of each slab alone, for up to three pairs of endings. The values are those of the pair with the highest work of separation less the cost of its two cuts, which is the potential's less what the bare slabs gain in DFT. Band edges are those of the unstrained bulk crystals in HSE06, plus any spin–orbit shift from r²SCAN in VASP, lined up by the atoms' potentials in each slab's middle, and followed to the interface along any field there.", "check_against_measurements": {"summary": "The barriers were compared with published measurements on 249 pairs, whatever face was measured and with a pair's two barriers related by its measured gap, and were 0.45 eV off for electrons and 0.53 for holes (root mean square), with the largest misses on wide gaps. Their differences between two substrates under one metal beat predicting none, though for electrons only narrowly without the gaps of over 5 eV, but those between two metals on one substrate didn't: they were 0.44 eV off against 0.38, though 70% of those measured at 0.2 eV or more had the right sign. The works were compared with those of 62 pairs, mostly from liquid drops on ceramics or glass and then raised by 28% (the median by which the solid metals' calculated surface energies exceed their liquids' measured surface tensions), and were 0.76 J/m² too high on average, most of all on nitrides, SiC and diamond, and their differences were worse than predicting none (1.04 against 0.54 J/m²). The dipole is unchecked. Where two metals' barriers were calculated to differ by 0.65 eV or more, the measured difference was typically a third of that, so a ranking of metals is the calculation's, and may not hold in real contacts. The 25 electron barriers that were calculated at 0.6 eV or less, with 1.5 eV or more for holes, were 0.5 eV too low on average. About a fifth of the library was added after this comparison: most of its magnets, ordered alloys and semimetals, every crystal of over 24 atoms, and those with Pr, Nd or a noble gas. Eleven electron barriers with those metals, seven of them Cr's, were then 0.77 eV off, or 0.43 without Cr on BN, which was 2.2 eV too low. Three more were stopped unfinished.", "properties": {"electron barrier": {"bar": "missed, with an error in a change of substrate of 0.63 eV, against a bar of 0.40 and 1.31 for predicting no change", "least_change_taken_as_resolved": "0.65 eV"}, "hole barrier": {"bar": "missed, with an error in a change of substrate of 0.80 eV, against a bar of 0.40 and 1.71 for predicting no change", "least_change_taken_as_resolved": "0.8 eV"}}, "failed": {"a barrier's change between two metals on one substrate": "an error of 0.44 eV, against a bar of 0.40 and 0.38 for predicting no change", "work of separation": "an error in a change of 1.04 J/m², against a bar of 0.45 and 0.54 for predicting no change"}}, "warnings": ["Under this face, Ga₂AsP's ordered cell has planes with unlike shares of As and P, where a random alloy's are alike. So its bare levels and the values belong to this ordering and ending, and needn't be the alloy's.", "Ga₂AsP is a small ordered cell, which stands for a crystal whose mixed atoms are usually disordered. Its gap and band edges may differ from a random one's by a few tenths of an eV.", "Nothing tests how far the two crystals would react in time, or whether this interface could be grown. Other faces, endings or oxygen contents can give very different values."], "caution": "Some of these results are doubtful; see the notes after them.", "substrate": {"formula": "Ga2AsP", "space_group": "P-4m2", "lattice_lengths_A": [3.912, 3.912, 5.561], "face": "(001)", "cells_in_the_ending": 2, "outer_planes_before_relaxing": "Ga, P₂ at 1.3 Å, Ga₂ at 2.7 Å", "on_the_relaxed_bare_face": "each element's outermost atom lies at a depth of 0.0 Å for Ga, 0.2 Å for P and 3.1 Å for As", "hse06_gap_eV": 1.76, "r2scan_rvv10_gap_without_spin_orbit_coupling_eV": 1.45, "spin_orbit_coupling_included": true, "bare_ionisation_energy_eV": 5.09, "bare_electron_affinity_eV": 3.33}, "film": {"formula": "PaAs2", "space_group": "P4/nmm", "lattice_lengths_A": [3.998, 3.998, 8.139], "face": "(001)", "cells_in_the_ending": 1, "outer_planes_before_relaxing": "As, Pa at 0.7 Å, As₂ at 2.9 Å", "on_the_relaxed_bare_face": "each element's outermost atom lies at a depth of 0.0 Å for As and 0.8 Å for Pa", "note": "The lattice lengths are the unstrained crystal's, and the bare levels the strained film's.", "bare_work_function_eV": 4.6}, "fit": "2 cells of PaAs₂(001) on 2 of Ga₂AsP(001), with [1-10] along [110], in 30.6 Å² and 56 atoms; the film is strained by −2.1% and −2.1% in the plane and +2.0% along its normal", "values": {"electron_barrier_eV": 1.49, "hole_barrier_eV": 0.27, "work_of_separation_J_per_m2": 1.43, "shortest_distance_across_A": 2.63, "interface_dipole_eV": -0.22}, "standard_errors": {}, "definitions": {"electron_barrier_eV": "The substrate's conduction edge less the Fermi level.", "hole_barrier_eV": "The Fermi level less the substrate's valence edge.", "work_of_separation_J_per_m2": "The energy to part the interface into two relaxed slabs, with the film still strained.", "shortest_distance_across_A": "The shortest distance between an atom of the substrate and one of the film.", "interface_dipole_eV": "How far joining raises the film's levels against the substrate's, from where a common vacuum level puts them."}, "search": ["the learned potential PET-MAD, with D3's dispersion, relaxed 32 placings of 2 pairs of endings, and has a work of separation of 1.51 J/m² for this one", "Ga₂AsP(001) is made neutral by a partly filled outer plane, and ends, before relaxing and in 2 cells of its face, in Ga, P₂ at 1.3 Å, Ga₂ at 2.7 Å", "PaAs₂ ends, before relaxing and in one cell of its face, in As, Pa at 0.7 Å, As₂ at 2.9 Å", "Ga₂AsP's indices are on its ordered cell's axes, and its (001) is the (100) face of its parent zincblende"], "other_endings": ["in the same DFT with Ga₂AsP ending in Ga, As₂ at 1.4 Å, Ga₂ at 2.9 Å, which ranks 0.10 J/m² behind: electron barrier 1.52 eV, hole barrier 0.24 eV, dipole −0.09 eV and work of separation 1.33 J/m², with a bare ionisation energy of 4.93 eV for Ga₂AsP and As–Ga nearest across (its joined cell's furthest atom, of Ga, moved 0.78 Å)"], "bonding": "shortest distance across 2.63 Å (As–Ga, the film's atom first); contacts within 1.17 times their covalent radii and 0.7 Å of both atoms' shortest: As–Ga 6.5 per nm² at 2.63 Å, Pa–P 6.5 per nm² at 3.08–3.09 Å, Pa–Ga 6.5 per nm² at 3.19 Å", "structure": {"cell_A": [[3.912, 3.912, 0.0], [-3.912, 3.912, 0.0], [0.0, 0.0, 50.4]], "symbols": "Ga As As Ga Ga P P Ga Ga As As Ga Ga P P Ga Ga As As Ga Ga P P Ga Ga As As Ga Ga P P Ga As Pa As As Pa As As Pa As As Pa As As Pa As As Pa As As Pa As As Pa As", "substrate_atoms": 32, "positions_from_the_learned_potential_A": [[-1.96, 3.92, 6.98], [3.59, 3.92, 7.1], [0.32, 3.92, 7.09], [0.0, 5.87, 8.62], [-0.0, 1.96, 8.62], [-1.96, 5.86, 10.0], [-1.95, 1.96, 10.0], [1.96, 3.91, 11.33], [-1.96, 3.91, 11.33], [0.0, 0.0, 12.77], [0.0, 3.91, 12.77], [0.0, 5.87, 14.2], [0.0, 1.96, 14.2], [1.96, 1.96, 15.55], [1.96, 5.87, 15.55], [1.96, 3.91, 16.89], [-1.96, 3.91, 16.89], [0.0, 0.0, 18.33], [0.0, 3.91, 18.33], [0.0, 5.87, 19.77], [0.0, 1.96, 19.77], [1.96, 1.96, 21.11], [1.96, 5.87, 21.11], [1.96, 3.91, 22.44], [-1.96, 3.91, 22.46], [3.9, 3.91, 23.88], [0.02, 3.91, 23.88], [-0.0, 5.86, 25.32], [-0.0, 1.95, 25.32], [-1.96, 5.64, 26.68], [-1.96, 2.17, 26.68], [1.96, 3.91, 27.3], [-1.94, 5.86, 43.42], [-3.9, 3.91, 42.63], [1.97, 3.9, 40.34], [0.02, 5.86, 40.34], [-1.94, 5.86, 38.04], [-3.89, 3.9, 37.31], [-1.94, 5.86, 35.08], [-3.9, 3.9, 34.35], [1.97, 3.9, 32.04], [0.01, 5.85, 32.05], [-1.95, 5.85, 29.73], [3.91, 3.91, 29.1], [-1.94, 1.95, 43.42], [0.01, 3.91, 42.63], [-1.95, 3.9, 40.34], [0.02, 1.94, 40.34], [-1.94, 1.95, 38.04], [0.02, 3.9, 37.31], [-1.94, 1.95, 35.08], [0.01, 3.9, 34.35], [-1.94, 3.9, 32.05], [0.01, 1.94, 32.05], [-1.95, 1.98, 29.73], [0.02, 3.91, 29.11]], "relaxed_positions_A": [[-1.96, 3.92, 6.98], [3.59, 3.92, 7.1], [0.32, 3.92, 7.09], [0.0, 5.87, 8.62], [-0.0, 1.96, 8.62], [-1.96, 5.86, 10.0], [-1.95, 1.96, 10.0], [1.96, 3.91, 11.33], [-1.96, 3.91, 11.33], [0.0, 0.0, 12.77], [0.0, 3.91, 12.77], [0.0, 5.87, 14.2], [0.0, 1.96, 14.2], [1.96, 1.96, 15.55], [1.96, 5.87, 15.55], [1.96, 3.91, 16.89], [-1.96, 3.91, 16.89], [0.0, 0.0, 18.33], [0.0, 3.91, 18.33], [0.0, 5.87, 19.77], [0.0, 1.96, 19.77], [1.96, 1.96, 21.11], [1.96, 5.87, 21.11], [1.96, 3.91, 22.44], [-1.95, 3.91, 22.46], [3.9, 3.91, 23.88], [0.02, 3.91, 23.88], [0.0, 5.87, 25.33], [0.0, 1.95, 25.33], [-1.95, 5.64, 26.69], [-1.95, 2.18, 26.7], [1.96, 3.91, 27.26], [-1.95, 5.87, 43.43], [-3.91, 3.91, 42.63], [1.96, 3.9, 40.34], [0.01, 5.86, 40.34], [-1.95, 5.86, 38.04], [-3.9, 3.91, 37.31], [-1.95, 5.86, 35.08], [-3.91, 3.91, 34.35], [1.96, 3.91, 32.07], [0.0, 5.86, 32.07], [-1.95, 5.86, 29.77], [3.91, 3.91, 29.02], [-1.95, 1.95, 43.43], [0.0, 3.91, 42.63], [-1.96, 3.9, 40.34], [0.01, 1.95, 40.34], [-1.95, 1.95, 38.04], [0.01, 3.91, 37.31], [-1.95, 1.95, 35.08], [0.0, 3.91, 34.35], [-1.95, 3.91, 32.07], [0.0, 1.95, 32.07], [-1.95, 1.96, 29.77], [0.01, 3.91, 29.02]], "largest_force_eV_per_A": 0.011}, "notes_on_the_results": {"known_limit": "Against measurements of liquid metals on crystals with a gap, this method's works of separation did worse than predicting no change. They are those of ideal, clean faces, and can be many times the measured ones, above all on diamond, SiC and nitrides. ", "warnings": ["Ga₂AsP's bare levels, and so the dipole, are those of its partly filled plane, and may be far from a real surface's. So may the line-up, where the crystals hardly bond."]}, "run_times": ["structure search with the learned potential PET-MAD and D3 (56 atoms): 128 s on 16 vCPUs (Intel Xeon).", "r²SCAN+rVV10 potentials and edges of a bulk crystal in our DFT code (4 atoms): 7 s on 16 vCPUs (Intel Xeon).", "HSE06 band edges of a bulk crystal in our DFT code (4 atoms): 6 s on 16 vCPUs (AMD EPYC).", "r²SCAN+rVV10 relaxation of a slab in our DFT code, 3 runs (24 to 56 atoms): 228 to 1,933 s each on 16 vCPUs (Intel Xeon).", "r²SCAN+rVV10 single point of a slab in our DFT code, 3 runs (24 to 56 atoms): 215 to 1,223 s each on 16 vCPUs (Intel Xeon).", "r²SCAN+rVV10 relaxation of a slab in our DFT code, 2 runs (32 atoms): 44 to 63 s each on 16 vCPUs (Intel Xeon).", "r²SCAN+rVV10 single point of a slab in our DFT code, 2 runs (32 atoms): 42 to 90 s each on 16 vCPUs (AMD EPYC, Intel Xeon)."]}